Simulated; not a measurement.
{"material": "6H SiC(0001)B on P6₃/mmc GaS(0001)", "family": "junctions of semiconductors and insulators", "design": {"substrate": "GaS", "film": "SiC 6H", "fit": 1}, "method": "One abrupt interface between two stoichiometric slabs in vacuum, at 0 K, with the film strained to the substrate. Indices are on the axes of each space group's standard setting. Each crystal was relaxed beforehand in r²SCAN+rVV10 in VASP. The learned potential PET-MAD ranked its faces and endings, and with D3 chose the arrangement, and but for magnetic metals and some other magnets set the film's thinning and inner displacements and each slab's far face, which DFT holds as they are. r²SCAN+rVV10 in our DFT code (PAW, 480 eV, dipole correction) relaxed up to 6 Å on each side of the interface, and the same atoms of each slab alone, for up to three pairs of endings. The values are those of the pair with the highest work of separation less the cost of its two cuts, which is the potential's less what the bare slabs gain in DFT. Band edges are those of the unstrained bulk crystals in HSE06, plus any spin–orbit shift from r²SCAN in VASP, lined up by the atoms' potentials in each slab's middle, and followed to the interface along any field there.", "check_against_measurements": {"summary": "The valence offsets were compared with published measurements on 103 pairs, whatever face was measured, and the conduction offsets on 40, many of them derived from measured gaps. They were 0.91 and 0.93 eV off (root mean square). Half of the valence offsets were within 0.38 eV, but 19 missed by over 1 eV, and the worst by 3.9 eV. Sorted afterwards, those with a face that is said to be made neutral by a partly filled plane, or with a warning of a field, did no better than predicting no change, and those with a gap of over 6 eV were about 1.2 eV off. The work and the dipole are unchecked. About a fifth of the library was added after this comparison: most of its magnets, ordered alloys and semimetals, every crystal of over 24 atoms, and those with Pr, Nd or a noble gas.", "properties": {"valence offset": {"bar": "missed, with a mean error in a change of 0.92 eV, against a bar of 0.35 and 1.76 for predicting no change", "least_change_taken_as_resolved": "0.95 eV"}, "conduction offset": {"bar": "missed, with a mean error in a change of 0.70 eV, against a bar of 0.35 and 1.42 for predicting no change", "least_change_taken_as_resolved": "0.95 eV"}}}, "warnings": ["Nothing tests how far the two crystals would react in time, or whether this interface could be grown. Other faces, endings or oxygen contents can give very different values."], "caution": "Some of these results are doubtful; see the notes after them.", "substrate": {"formula": "GaS", "space_group": "P6_3/mmc", "lattice_lengths_A": [3.578, 3.578, 15.471], "face": "(0001)", "cells_in_the_ending": 1, "outer_planes_before_relaxing": "S, Ga at 1.1 Å", "on_the_relaxed_bare_face": "each element's outermost atom lies at a depth of 0.0 Å for S and 1.1 Å for Ga", "hse06_gap_eV": 2.28, "r2scan_rvv10_gap_without_spin_orbit_coupling_eV": 1.82, "spin_orbit_coupling_included": true, "bare_ionisation_energy_eV": 6.06, "bare_electron_affinity_eV": 3.79}, "film": {"formula": "SiC", "space_group": "P6_3mc (6H)", "lattice_lengths_A": [3.074, 3.074, 15.086], "face": "(0001)B", "cells_in_the_ending": 4, "outer_planes_before_relaxing": "Si, C₄ at 1.9 Å, Si₄ at 2.5 Å", "on_the_relaxed_bare_face": "each element's outermost atom lies at a depth of 0.0 Å for Si and 0.9 Å for C", "note": "The lattice lengths are the unstrained crystal's, and the bare levels the strained film's.", "hse06_gap_eV": 2.91, "r2scan_rvv10_gap_without_spin_orbit_coupling_eV": 2.36, "spin_orbit_coupling_included": false, "bare_ionisation_energy_eV": 5.96, "bare_electron_affinity_eV": 3.04}, "fit": "4 cells of SiC(0001)B on 3 of GaS(0001), with [2-1-10] along [1-100], in 33.3 Å² and 108 atoms; the film is strained by +0.8% and +0.8% in the plane and −0.1% along its normal", "values": {"valence_offset_eV": 0.88, "conduction_offset_eV": 1.52, "work_of_separation_J_per_m2": 0.5, "shortest_distance_across_A": 2.37, "interface_dipole_eV": 0.78, "alignment": "staggered (type II), with the lower conduction edge in GaS and the higher valence edge in SiC"}, "standard_errors": {"valence_offset_eV": 0.1, "conduction_offset_eV": 0.1, "interface_dipole_eV": 0.1}, "definitions": {"valence_offset_eV": "The film's valence edge less the substrate's.", "conduction_offset_eV": "The film's conduction edge less the substrate's.", "work_of_separation_J_per_m2": "The energy to part the interface into two relaxed slabs, with the film still strained.", "shortest_distance_across_A": "The shortest distance between an atom of the substrate and one of the film.", "interface_dipole_eV": "How far joining raises the film's levels against the substrate's, from where a common vacuum level puts them.", "standard_errors": "Rough allowances for tied endings, a field in a slab, charge in r²SCAN's bands or a semimetal's gap on the k-mesh. They aren't statistical, and leave out the method's own error."}, "search": ["the learned potential PET-MAD, with D3's dispersion, relaxed 30 placings of 3 pairs of endings, and has a work of separation of 0.66 J/m² for this one", "GaS ends, before relaxing and in one cell of its face, in S, Ga at 1.1 Å", "SiC(0001)B is made neutral by a partly filled outer plane, and ends, before relaxing and in 4 cells of its face, in Si, C₄ at 1.9 Å, Si₄ at 2.5 Å"], "other_endings": ["in the same DFT with SiC ending in another arrangement of the same planes, which ranks 0.04 J/m² behind: valence offset +0.97 eV, conduction offset +1.60 eV, dipole +0.78 eV and work of separation 0.49 J/m², with a bare ionisation energy of 5.88 eV for SiC and Si–S nearest across (its joined cell's furthest atom, of Si, moved 2.04 Å; less sure, for a field in a slab, next to no gap in the joined cell, states deep in a bare slab's gap, a rearranged joined cell and a rearranged bare slab)", "in the same DFT with SiC ending in C₃, Si₄ at 0.6 Å, C₄ at 2.5 Å, which ranks 0.44 J/m² behind: valence offset +0.29 eV, conduction offset +0.93 eV, dipole +1.64 eV and work of separation 0.26 J/m², with a bare ionisation energy of 7.42 eV for SiC and C–S nearest across (its joined cell's furthest atom, of S, moved 0.29 Å; less sure, for a field in a slab, next to no gap in the joined cell and states deep in a bare slab's gap)"], "bonding": "shortest distance across 2.37 Å (Si–S, the film's atom first); contacts within 1.17 times their covalent radii and 0.7 Å of both atoms' shortest: Si–S 3.0 per nm² at 2.37 Å", "structure": {"cell_A": [[0.0, 6.198, 0.0], [-5.368, -3.099, 0.0], [0.0, 0.0, 57.6]], "symbols": "S Ga Ga S S Ga Ga S S Ga Ga S S Ga Ga S S Ga Ga S S Ga Ga S S Ga Ga S S Ga Ga S S Ga Ga S Si Si Si C C C C Si Si Si Si C C C C Si Si Si Si C C C C Si Si Si Si C C C C Si Si Si Si C C C C Si Si Si Si C C C C Si Si Si Si C C C C Si Si Si Si C C C C Si Si Si Si C C C C Si", "substrate_atoms": 36, "positions_from_the_learned_potential_A": [[-3.58, 2.07, 7.0], [-1.79, 1.04, 8.08], [-1.79, 1.03, 10.52], [-3.58, 2.07, 11.6], [-1.79, 1.03, 14.75], [-3.58, 2.07, 15.82], [-3.58, 2.07, 18.26], [-1.79, 1.03, 19.34], [-3.58, 2.07, 22.49], [-1.79, 1.03, 23.54], [-1.77, 1.16, 25.99], [-3.57, 2.07, 27.14], [-5.37, -1.03, 7.0], [-3.58, -2.06, 8.08], [-3.58, 4.13, 10.52], [-5.37, -1.03, 11.6], [-3.58, -2.07, 14.75], [-5.37, -1.03, 15.82], [-5.37, -1.03, 18.26], [-3.58, -2.07, 19.34], [-5.37, -1.03, 22.49], [-3.58, -2.06, 23.54], [-3.68, -2.11, 25.99], [-5.36, -1.03, 27.18], [-1.79, -1.03, 7.0], [-0.0, 4.13, 8.08], [-5.37, 1.03, 10.52], [-1.79, 5.16, 11.6], [-5.37, 1.03, 14.75], [-1.79, 5.16, 15.82], [-1.79, 5.16, 18.26], [-5.37, 1.03, 19.34], [-1.79, 5.16, 22.49], [-0.0, 4.13, 23.54], [-5.26, 0.96, 26.0], [-1.78, 5.17, 26.98], [-0.93, 0.54, 50.6], [-3.53, 2.04, 50.6], [-3.53, -0.96, 50.6], [-4.45, -2.56, 50.39], [-4.42, 0.54, 50.36], [-1.79, 2.06, 50.36], [-1.79, -0.98, 50.36], [-4.45, -2.56, 48.39], [-4.48, 0.54, 48.5], [-1.75, 2.12, 48.5], [-1.75, 5.16, 48.5], [-0.88, 0.54, 47.86], [-0.88, 3.64, 47.84], [-3.56, 2.08, 47.86], [-3.56, -1.01, 47.86], [-0.88, 0.54, 45.96], [-0.88, 3.64, 45.96], [-3.56, 2.09, 45.96], [-3.56, -1.01, 45.96], [-5.35, -1.01, 45.34], [-5.35, 2.09, 45.34], [-2.67, 3.64, 45.34], [-2.67, 0.54, 45.34], [-5.35, -1.01, 43.45], [-5.35, 2.09, 43.45], [-2.67, 3.64, 43.45], [-2.67, 0.54, 43.45], [-4.46, -2.56, 42.83], [-4.46, 0.54, 42.83], [-1.77, 2.09, 42.83], [-1.77, -1.01, 42.83], [-4.46, -2.56, 40.94], [-4.46, 0.54, 40.94], [-1.77, 2.09, 40.94], [-1.77, -1.01, 40.94], [-5.35, -1.01, 40.31], [-5.35, 2.09, 40.31], [-2.67, 3.64, 40.31], [-2.67, 0.54, 40.31], [-5.35, -1.01, 38.42], [-5.35, 2.09, 38.42], [-2.67, 3.64, 38.42], [-2.67, 0.54, 38.42], [-0.88, 0.54, 37.8], [-0.88, 3.64, 37.8], [-3.56, 2.09, 37.8], [-3.56, -1.01, 37.8], [-0.88, 0.54, 35.91], [-0.88, 3.64, 35.91], [-3.56, 2.09, 35.91], [-3.56, -1.01, 35.91], [-4.45, -2.56, 35.29], [-4.45, 0.54, 35.29], [-1.77, 2.09, 35.29], [-1.77, -1.01, 35.29], [-4.45, 3.62, 33.39], [-4.45, 0.55, 33.39], [-1.78, 2.08, 33.39], [-1.77, -1.01, 33.42], [-0.88, 0.53, 32.83], [-0.88, 3.64, 32.83], [-3.56, 2.08, 32.65], [-3.55, -1.01, 32.83], [-0.83, 0.6, 30.96], [-0.84, 3.56, 30.96], [-3.56, 2.08, 30.59], [-3.64, -1.02, 30.96], [-5.35, -1.02, 30.44], [-0.11, 5.18, 30.23], [-2.61, 3.74, 30.23], [-2.6, 0.43, 30.23], [-1.77, -1.02, 29.31]], "relaxed_positions_A": [[-3.58, 2.07, 7.0], [-1.79, 1.04, 8.08], [-1.79, 1.03, 10.52], [-3.58, 2.07, 11.6], [-1.79, 1.03, 14.75], [-3.58, 2.07, 15.82], [-3.58, 2.07, 18.26], [-1.79, 1.03, 19.34], [-3.58, 2.07, 22.49], [-1.79, 1.03, 23.55], [-1.77, 1.14, 25.99], [-3.57, 2.07, 27.1], [-5.37, -1.03, 7.0], [-3.58, -2.06, 8.08], [-3.58, 4.13, 10.52], [-5.37, -1.03, 11.6], [-3.58, -2.07, 14.75], [-5.37, -1.03, 15.82], [-5.37, -1.03, 18.26], [-3.58, -2.07, 19.34], [-5.37, -1.03, 22.49], [-3.58, -2.07, 23.55], [-3.68, -2.1, 25.99], [-5.36, -1.03, 27.17], [-1.79, -1.03, 7.0], [-0.0, 4.13, 8.08], [-5.37, 1.03, 10.52], [-1.79, 5.16, 11.6], [-5.37, 1.03, 14.75], [-1.79, 5.16, 15.82], [-1.79, 5.16, 18.26], [-5.37, 1.03, 19.34], [-1.79, 5.16, 22.49], [0.0, 4.13, 23.55], [-5.28, 0.97, 25.99], [-1.78, 5.17, 26.97], [-0.93, 0.53, 50.6], [-3.53, 2.03, 50.6], [-3.53, -0.97, 50.6], [-4.46, -2.57, 50.39], [-4.42, 0.53, 50.36], [-1.79, 2.05, 50.36], [-1.79, -0.99, 50.36], [-4.46, -2.57, 48.39], [-4.49, 0.53, 48.5], [-1.76, 2.11, 48.5], [-1.76, 5.15, 48.5], [-0.88, 0.53, 47.86], [-0.88, 3.63, 47.84], [-3.56, 2.08, 47.86], [-3.56, -1.02, 47.86], [-0.88, 0.53, 45.96], [-0.88, 3.63, 45.96], [-3.56, 2.08, 45.96], [-3.56, -1.02, 45.96], [-5.35, -1.02, 45.34], [-5.35, 2.08, 45.34], [-2.67, 3.63, 45.34], [-2.67, 0.53, 45.34], [-5.35, -1.02, 43.45], [-5.35, 2.08, 43.45], [-2.67, 3.63, 43.45], [-2.67, 0.53, 43.45], [-4.46, -2.57, 42.83], [-4.46, 0.53, 42.83], [-1.78, 2.08, 42.83], [-1.78, -1.02, 42.83], [-4.46, -2.57, 40.94], [-4.46, 0.53, 40.94], [-1.78, 2.08, 40.94], [-1.78, -1.02, 40.94], [-5.35, -1.02, 40.31], [-5.35, 2.08, 40.31], [-2.67, 3.63, 40.31], [-2.67, 0.53, 40.31], [-5.35, -1.02, 38.42], [-5.35, 2.08, 38.42], [-2.67, 3.63, 38.42], [-2.67, 0.53, 38.42], [-0.88, 0.53, 37.8], [-0.88, 3.63, 37.8], [-3.56, 2.08, 37.8], [-3.56, -1.02, 37.8], [-0.88, 0.53, 35.91], [-0.88, 3.63, 35.91], [-3.56, 2.08, 35.91], [-3.56, -1.02, 35.91], [-4.46, -2.57, 35.29], [-4.46, 0.53, 35.29], [-1.77, 2.08, 35.29], [-1.77, -1.02, 35.29], [-4.45, 3.62, 33.39], [-4.45, 0.54, 33.39], [-1.79, 2.08, 33.39], [-1.77, -1.02, 33.42], [-0.88, 0.53, 32.82], [-0.88, 3.64, 32.82], [-3.56, 2.08, 32.64], [-3.55, -1.02, 32.82], [-0.83, 0.61, 30.95], [-0.83, 3.55, 30.95], [-3.56, 2.08, 30.61], [-3.65, -1.02, 30.95], [-5.35, -1.02, 30.37], [-0.1, 5.18, 30.22], [-2.61, 3.73, 30.22], [-2.61, 0.43, 30.22], [-1.77, -1.02, 29.35]], "largest_force_eV_per_A": 0.017}, "notes_on_the_results": {"warnings": ["The slab of SiC carries a field, by which its levels are put 0.68 eV higher at the interface than in its middle. The values are less sure for that.", "Alone, the slab of SiC has states deep in its gap, as a face that isn't fully reconstructed does. Its bare levels, the dipole and the work may therefore be far from a real surface's, and so may the line-up where the crystals hardly bond.", "The joined cell has next to no gap in r²SCAN, so the offsets depend on how the states there are filled.", "The joined cell has rearranged, moving an atom of Si in SiC by 2.0 Å, and another search could end elsewhere.", "Alone, the slab of SiC has rearranged, moving an atom of Si by 2.0 Å, much as in the joined cell. Its bare levels are that slab's, and the work is measured against it."]}, "run_times": ["structure search with the learned potential PET-MAD and D3 (108 atoms): 303 s on 16 vCPUs (AMD EPYC).", "r²SCAN+rVV10 potentials and edges of a bulk crystal in our DFT code, 2 runs (8 to 12 atoms): 5 to 10 s each on 16 vCPUs (AMD EPYC).", "HSE06 band edges of a bulk crystal in our DFT code, 2 runs (8 to 12 atoms): 5 to 13 s each on 16 vCPUs (AMD EPYC, Intel Xeon).", "r²SCAN+rVV10 relaxation of a slab in our DFT code, 7 runs (36 to 108 atoms): 21 to 452 s each on 16 vCPUs (AMD EPYC, Intel Xeon).", "r²SCAN+rVV10 single point of a slab in our DFT code, 7 runs (36 to 108 atoms): 9 to 151 s each on 16 vCPUs (AMD EPYC, Intel Xeon)."]}